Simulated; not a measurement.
{"material": "P-6m2 InSe(0001) on I4/mmm Rb₂HgO₂(001)", "family": "junctions of semiconductors and insulators", "design": {"substrate": "Rb2HgO2", "film": "InSe P-6m2", "fit": 1}, "method": "One abrupt interface between two stoichiometric slabs in vacuum, at 0 K, with the film strained to the substrate. Indices are on the axes of each space group's standard setting. Each crystal was relaxed beforehand in r²SCAN+rVV10 in VASP. The learned potential PET-MAD ranked its faces and endings, and with D3 chose the arrangement, and but for magnetic metals and some other magnets set the film's thinning and inner displacements and each slab's far face, which DFT holds as they are. r²SCAN+rVV10 in our DFT code (PAW, 480 eV, dipole correction) relaxed up to 6 Å on each side of the interface, and the same atoms of each slab alone, for up to three pairs of endings. The values are those of the pair with the highest work of separation less the cost of its two cuts, which is the potential's less what the bare slabs gain in DFT. Band edges are those of the unstrained bulk crystals in HSE06, plus any spin–orbit shift from r²SCAN in VASP, lined up by the atoms' potentials in each slab's middle, and followed to the interface along any field there.", "check_against_measurements": {"summary": "The valence offsets were compared with published measurements on 103 pairs, whatever face was measured, and the conduction offsets on 40, many of them derived from measured gaps. They were 0.91 and 0.93 eV off (root mean square). Half of the valence offsets were within 0.38 eV, but 19 missed by over 1 eV, and the worst by 3.9 eV. Sorted afterwards, those with a face that is said to be made neutral by a partly filled plane, or with a warning of a field, did no better than predicting no change, and those with a gap of over 6 eV were about 1.2 eV off. The work and the dipole are unchecked. About a fifth of the library was added after this comparison: most of its magnets, ordered alloys and semimetals, every crystal of over 24 atoms, and those with Pr, Nd or a noble gas.", "properties": {"valence offset": {"bar": "missed, with a mean error in a change of 0.92 eV, against a bar of 0.35 and 1.76 for predicting no change", "least_change_taken_as_resolved": "0.95 eV"}, "conduction offset": {"bar": "missed, with a mean error in a change of 0.70 eV, against a bar of 0.35 and 1.42 for predicting no change", "least_change_taken_as_resolved": "0.95 eV"}}}, "known_limit": "Our DFT code often warns that a k-mesh, which is shifted off Γ, lacks the crystal's symmetry. For 107 bulk crystals with that warning, the HSE06 gaps were within 0.1 eV of VASP's. Its effect on the slabs is untested.", "warnings": ["Nothing tests how far the two crystals would react in time, or whether this interface could be grown. Other faces, endings or oxygen contents can give very different values."], "caution": "Some of these results are doubtful; see the notes after them.", "substrate": {"formula": "Rb2HgO2", "space_group": "I4/mmm", "lattice_lengths_A": [4.087, 4.087, 14.263], "face": "(001)", "cells_in_the_ending": 1, "outer_planes_before_relaxing": "Rb, O at 0.4 Å, Hg at 2.4 Å", "on_the_relaxed_bare_face": "each element's outermost atom lies at a depth of 0.0 Å for Rb, 0.4 Å for O and 2.4 Å for Hg", "hse06_gap_eV": 3.39, "r2scan_rvv10_gap_without_spin_orbit_coupling_eV": 2.46, "spin_orbit_coupling_included": true, "bare_ionisation_energy_eV": 3.67, "bare_electron_affinity_eV": 0.28}, "film": {"formula": "InSe", "space_group": "P-6m2", "lattice_lengths_A": [4.026, 4.026, 16.891], "face": "(0001)", "cells_in_the_ending": 1, "outer_planes_before_relaxing": "Se, In at 1.3 Å", "on_the_relaxed_bare_face": "each element's outermost atom lies at a depth of 0.0 Å for Se and 1.3 Å for In", "note": "The lattice lengths are the unstrained crystal's, and the bare levels the strained film's.", "hse06_gap_eV": 1.1, "r2scan_rvv10_gap_without_spin_orbit_coupling_eV": 0.79, "spin_orbit_coupling_included": true, "bare_ionisation_energy_eV": 5.65, "bare_electron_affinity_eV": 4.55}, "fit": "6 cells of InSe(0001) on 5 of Rb₂HgO₂(001), with [1-210] along [010], in 83.5 Å² and 171 atoms; the film is strained by +1.5% and −2.3% in the plane and +0.4% along its normal", "values": {"valence_offset_eV": -0.6, "conduction_offset_eV": -2.89, "work_of_separation_J_per_m2": 0.2, "shortest_distance_across_A": 3.51, "interface_dipole_eV": 1.39, "alignment": "staggered (type II), with the lower conduction edge in InSe and the higher valence edge in Rb₂HgO₂"}, "standard_errors": {"valence_offset_eV": 0.2, "conduction_offset_eV": 0.2, "interface_dipole_eV": 0.2}, "definitions": {"valence_offset_eV": "The film's valence edge less the substrate's.", "conduction_offset_eV": "The film's conduction edge less the substrate's.", "work_of_separation_J_per_m2": "The energy to part the interface into two relaxed slabs, with the film still strained.", "shortest_distance_across_A": "The shortest distance between an atom of the substrate and one of the film.", "interface_dipole_eV": "How far joining raises the film's levels against the substrate's, from where a common vacuum level puts them.", "standard_errors": "Rough allowances for tied endings, a field in a slab, charge in r²SCAN's bands or a semimetal's gap on the k-mesh. They aren't statistical, and leave out the method's own error."}, "search": ["the learned potential PET-MAD, with D3's dispersion, relaxed 32 placings, and has a work of separation of 0.33 J/m² for this one", "Rb₂HgO₂ ends, before relaxing and in one cell of its face, in Rb, O at 0.4 Å, Hg at 2.4 Å", "InSe ends, before relaxing and in one cell of its face, in Se, In at 1.3 Å"], "other_endings": [], "bonding": "shortest distance across 3.51 Å (Se–Rb, the film's atom first); contacts within 1.17 times their covalent radii and 0.7 Å of both atoms' shortest: Se–Rb 8.4 per nm² at 3.51–3.94 Å", "structure": {"cell_A": [[4.087, 0.0, 0.0], [0.0, 20.436, 0.0], [0.0, 0.0, 67.2]], "symbols": "Rb O Hg O Rb Rb O Hg O Rb Rb O Hg O Rb Rb O Hg O Rb Rb O Hg O Rb Rb O Hg O Rb Rb O Hg O Rb Rb O Hg O Rb Rb O Hg O Rb Rb O Hg O Rb Rb O Hg O Rb Rb O Hg O Rb Rb O Hg O Rb Rb O Hg O Rb Rb O Hg O Rb Se In In Se Se In In Se Se In In Se Se In In Se Se In In Se Se In In Se Se In In Se Se In In Se Se In In Se Se In In Se Se In In Se Se In In Se Se In In Se Se In In Se Se In In Se Se In In Se Se In In Se Se In In Se Se In In Se Se In In Se Se In In Se Se In In Se Se In In Se Se In In Se", "substrate_atoms": 75, "positions_from_the_learned_potential_A": [[2.05, 2.05, 6.94], [0.01, 0.01, 7.44], [0.0, 0.01, 9.41], [4.09, 4.09, 11.38], [2.04, 2.04, 11.78], [0.0, 0.0, 14.14], [2.04, 2.04, 14.54], [2.04, 2.04, 16.53], [2.04, 2.04, 18.51], [0.0, 0.0, 18.91], [2.04, 2.04, 21.27], [0.01, 0.0, 21.67], [4.09, 0.0, 23.65], [4.06, 4.06, 25.56], [2.02, 2.02, 26.26], [2.05, 6.14, 6.94], [0.01, 4.1, 7.44], [0.0, 4.09, 9.41], [4.09, 8.17, 11.38], [2.04, 6.13, 11.78], [0.0, 4.09, 14.14], [2.04, 6.13, 14.54], [2.04, 6.13, 16.53], [2.04, 6.13, 18.51], [0.0, 4.09, 18.91], [2.04, 6.13, 21.27], [0.01, 4.09, 21.64], [4.08, 4.06, 23.61], [4.07, 8.2, 25.57], [2.02, 6.13, 26.04], [2.05, 10.23, 6.94], [0.01, 8.19, 7.44], [0.0, 8.18, 9.41], [4.09, 12.26, 11.38], [2.04, 10.22, 11.78], [0.0, 8.17, 14.14], [2.04, 10.22, 14.54], [2.04, 10.22, 16.53], [2.04, 10.22, 18.51], [0.0, 8.17, 18.91], [2.04, 10.22, 21.27], [0.0, 8.18, 21.64], [4.08, 8.2, 23.62], [0.0, 12.27, 25.59], [2.05, 10.24, 26.24], [2.05, 14.31, 6.94], [0.01, 12.27, 7.44], [0.0, 12.27, 9.41], [4.09, 16.35, 11.38], [2.04, 14.31, 11.78], [0.0, 12.26, 14.14], [2.04, 14.31, 14.54], [2.04, 14.31, 16.53], [2.04, 14.31, 18.51], [0.0, 12.26, 18.91], [2.04, 14.31, 21.27], [4.08, 12.26, 21.66], [4.08, 12.26, 23.64], [4.08, 16.36, 25.56], [2.04, 14.34, 26.16], [2.05, 18.4, 6.94], [0.01, 16.36, 7.44], [0.0, 16.35, 9.41], [4.09, 20.44, 11.38], [2.04, 18.39, 11.78], [0.0, 16.35, 14.14], [2.04, 18.39, 14.54], [2.04, 18.39, 16.53], [2.04, 18.39, 18.51], [0.0, 16.35, 18.91], [2.04, 18.39, 21.27], [4.08, 16.35, 21.63], [4.08, 16.36, 23.61], [4.08, 0.0, 25.6], [2.04, 18.38, 26.19], [4.06, 0.59, 60.26], [4.06, 18.72, 58.98], [4.05, 18.73, 56.19], [4.05, 0.59, 54.92], [2.01, 19.9, 51.78], [4.05, 0.57, 50.5], [4.05, 0.57, 47.71], [2.01, 19.91, 46.44], [4.05, 0.59, 43.29], [4.05, 18.72, 42.02], [4.05, 18.73, 39.23], [4.05, 0.59, 37.95], [2.01, 19.9, 34.81], [4.05, 0.57, 33.55], [4.06, 0.56, 30.75], [2.02, 19.89, 29.45], [2.02, 17.62, 60.26], [2.02, 15.31, 58.98], [2.01, 15.32, 56.19], [2.01, 17.62, 54.92], [4.05, 16.5, 51.78], [2.01, 17.6, 50.5], [2.01, 17.6, 47.71], [4.05, 16.5, 46.44], [2.01, 17.62, 43.29], [2.01, 15.31, 42.02], [2.01, 15.32, 39.23], [2.01, 17.62, 37.95], [4.05, 16.5, 34.81], [2.01, 17.6, 33.54], [2.02, 17.57, 30.74], [4.06, 16.48, 29.41], [4.06, 14.21, 60.26], [4.06, 11.91, 58.98], [4.05, 11.91, 56.19], [4.05, 14.22, 54.92], [2.01, 13.09, 51.78], [4.05, 14.19, 50.5], [4.05, 14.2, 47.71], [2.01, 13.09, 46.44], [4.05, 14.21, 43.29], [4.05, 11.91, 42.02], [4.05, 11.91, 39.23], [4.05, 14.22, 37.95], [2.01, 13.09, 34.81], [4.05, 14.19, 33.55], [4.06, 14.19, 30.75], [2.02, 13.07, 29.47], [2.02, 10.81, 60.26], [2.02, 8.5, 58.98], [2.01, 8.51, 56.19], [2.01, 10.81, 54.92], [4.05, 9.68, 51.78], [2.01, 10.79, 50.5], [2.01, 10.79, 47.71], [4.05, 9.69, 46.44], [2.01, 10.81, 43.29], [2.01, 8.5, 42.02], [2.01, 8.51, 39.23], [2.01, 10.81, 37.95], [4.05, 9.68, 34.81], [2.01, 10.79, 33.55], [2.02, 10.76, 30.76], [4.06, 9.68, 29.44], [4.06, 7.4, 60.26], [4.06, 5.1, 58.98], [4.05, 5.1, 56.19], [4.05, 7.4, 54.92], [2.01, 6.28, 51.78], [4.05, 7.38, 50.5], [4.05, 7.39, 47.71], [2.01, 6.28, 46.44], [4.05, 7.4, 43.29], [4.05, 5.1, 42.02], [4.05, 5.1, 39.23], [4.05, 7.4, 37.95], [2.01, 6.28, 34.81], [4.05, 7.38, 33.55], [4.06, 7.38, 30.76], [2.02, 6.27, 29.5], [2.02, 4.0, 60.26], [2.02, 1.69, 58.98], [2.01, 1.7, 56.19], [2.01, 4.0, 54.92], [4.05, 2.87, 51.78], [2.01, 3.97, 50.5], [2.01, 3.98, 47.71], [4.05, 2.88, 46.44], [2.01, 3.99, 43.29], [2.01, 1.69, 42.02], [2.01, 1.7, 39.23], [2.01, 4.0, 37.95], [4.05, 2.87, 34.81], [2.01, 3.97, 33.55], [2.02, 3.94, 30.75], [4.06, 2.85, 29.43]], "relaxed_positions_A": [[2.05, 2.05, 6.94], [0.01, 0.01, 7.44], [0.0, 0.01, 9.41], [4.09, 4.09, 11.38], [2.04, 2.04, 11.78], [0.0, 0.0, 14.14], [2.04, 2.04, 14.54], [2.04, 2.04, 16.53], [2.04, 2.04, 18.51], [0.0, 0.0, 18.91], [2.04, 2.04, 21.27], [0.0, 0.0, 21.7], [4.08, 0.0, 23.67], [4.08, 4.05, 25.6], [2.03, 2.03, 26.16], [2.05, 6.14, 6.94], [0.01, 4.1, 7.44], [0.0, 4.09, 9.41], [4.09, 8.17, 11.38], [2.04, 6.13, 11.78], [0.0, 4.09, 14.14], [2.04, 6.13, 14.54], [2.04, 6.13, 16.53], [2.04, 6.13, 18.51], [0.0, 4.09, 18.91], [2.04, 6.13, 21.27], [0.0, 4.08, 21.67], [4.08, 4.06, 23.64], [4.08, 8.2, 25.6], [2.03, 6.13, 25.97], [2.05, 10.23, 6.94], [0.01, 8.19, 7.44], [0.0, 8.18, 9.41], [4.09, 12.26, 11.38], [2.04, 10.22, 11.78], [0.0, 8.17, 14.14], [2.04, 10.22, 14.54], [2.04, 10.22, 16.53], [2.04, 10.22, 18.51], [0.0, 8.17, 18.91], [2.04, 10.22, 21.27], [0.0, 8.18, 21.68], [4.08, 8.2, 23.64], [-0.0, 12.27, 25.62], [2.04, 10.24, 26.14], [2.05, 14.31, 6.94], [0.01, 12.27, 7.44], [0.0, 12.27, 9.41], [4.09, 16.35, 11.38], [2.04, 14.31, 11.78], [0.0, 12.26, 14.14], [2.04, 14.31, 14.54], [2.04, 14.31, 16.53], [2.04, 14.31, 18.51], [0.0, 12.26, 18.91], [2.04, 14.31, 21.27], [4.09, 12.26, 21.69], [4.08, 12.26, 23.66], [4.08, 16.36, 25.6], [2.04, 14.33, 26.06], [2.05, 18.4, 6.94], [0.01, 16.36, 7.44], [0.0, 16.35, 9.41], [4.09, 20.44, 11.38], [2.04, 18.39, 11.78], [0.0, 16.35, 14.14], [2.04, 18.39, 14.54], [2.04, 18.39, 16.53], [2.04, 18.39, 18.51], [0.0, 16.35, 18.91], [2.04, 18.39, 21.27], [4.09, 16.35, 21.67], [4.09, 16.36, 23.64], [4.08, -0.0, 25.63], [2.04, 18.38, 26.1], [4.06, 0.58, 60.21], [4.07, 18.71, 58.93], [4.06, 18.72, 56.14], [4.06, 0.58, 54.87], [2.01, 19.9, 51.73], [4.06, 0.56, 50.45], [4.06, 0.57, 47.66], [2.02, 19.9, 46.39], [4.06, 0.58, 43.24], [4.06, 18.71, 41.97], [4.06, 18.72, 39.18], [4.06, 0.58, 37.91], [2.01, 19.9, 34.76], [4.06, 0.56, 33.49], [4.06, 0.57, 30.71], [2.01, 19.9, 29.43], [2.02, 17.61, 60.21], [2.02, 15.31, 58.93], [2.01, 15.31, 56.14], [2.01, 17.61, 54.87], [4.06, 16.49, 51.73], [2.01, 17.59, 50.45], [2.01, 17.6, 47.66], [4.06, 16.49, 46.39], [2.01, 17.61, 43.24], [2.01, 15.31, 41.97], [2.01, 15.31, 39.18], [2.01, 17.61, 37.91], [4.06, 16.49, 34.76], [2.01, 17.59, 33.49], [2.01, 17.58, 30.69], [4.06, 16.49, 29.38], [4.06, 14.21, 60.21], [4.07, 11.9, 58.93], [4.06, 11.91, 56.14], [4.06, 14.21, 54.87], [2.01, 13.08, 51.73], [4.06, 14.18, 50.45], [4.06, 14.19, 47.66], [2.02, 13.09, 46.39], [4.06, 14.2, 43.24], [4.06, 11.9, 41.97], [4.06, 11.91, 39.18], [4.06, 14.21, 37.91], [2.01, 13.08, 34.76], [4.06, 14.19, 33.49], [4.06, 14.2, 30.7], [2.01, 13.08, 29.44], [2.02, 10.8, 60.21], [2.02, 8.5, 58.93], [2.01, 8.5, 56.14], [2.01, 10.8, 54.87], [4.06, 9.68, 51.73], [2.01, 10.78, 50.45], [2.01, 10.78, 47.66], [4.06, 9.68, 46.39], [2.01, 10.8, 43.24], [2.01, 8.49, 41.97], [2.01, 8.5, 39.18], [2.01, 10.8, 37.91], [4.06, 9.68, 34.76], [2.01, 10.78, 33.5], [2.01, 10.77, 30.72], [4.06, 9.68, 29.41], [4.06, 7.39, 60.21], [4.07, 5.09, 58.93], [4.06, 5.09, 56.14], [4.06, 7.4, 54.87], [2.01, 6.27, 51.73], [4.06, 7.37, 50.45], [4.06, 7.38, 47.66], [2.02, 6.27, 46.39], [4.06, 7.39, 43.24], [4.06, 5.09, 41.97], [4.06, 5.09, 39.18], [4.06, 7.4, 37.91], [2.01, 6.27, 34.76], [4.06, 7.37, 33.5], [4.06, 7.39, 30.72], [2.01, 6.27, 29.48], [2.02, 3.99, 60.21], [2.02, 1.68, 58.93], [2.01, 1.69, 56.14], [2.01, 3.99, 54.87], [4.06, 2.87, 51.73], [2.01, 3.97, 50.45], [2.01, 3.97, 47.66], [4.06, 2.87, 46.39], [2.01, 3.99, 43.24], [2.01, 1.68, 41.97], [2.01, 1.69, 39.18], [2.01, 3.99, 37.91], [4.06, 2.87, 34.76], [2.01, 3.96, 33.5], [2.01, 3.95, 30.71], [4.06, 2.87, 29.4]], "largest_force_eV_per_A": 0.013}, "notes_on_the_results": {"warnings": ["In r²SCAN's narrower gaps the two crystals' bands overlap, so charge that passes between them may make the offsets too small."]}, "run_times": ["structure search with the learned potential PET-MAD and D3 (171 atoms): 205 s on 16 vCPUs (AMD EPYC).", "r²SCAN+rVV10 potentials and edges of a bulk crystal in our DFT code, 2 runs (5 to 8 atoms): 5 to 7 s each on 16 vCPUs (AMD EPYC).", "HSE06 band edges of a bulk crystal in our DFT code, 2 runs (5 to 8 atoms): 8 to 10 s each on 16 vCPUs (AMD EPYC).", "r²SCAN+rVV10 relaxation of a slab in our DFT code, 3 runs (75 to 171 atoms): 87 to 1,493 s each on 16 vCPUs (AMD EPYC, Intel Xeon).", "r²SCAN+rVV10 single point of a slab in our DFT code (171 atoms): 533 s on 60 vCPUs (Intel Xeon).", "r²SCAN+rVV10 single point of a slab in our DFT code, 2 runs (75 to 96 atoms): 125 to 276 s each on 16 vCPUs (Intel Xeon)."]}